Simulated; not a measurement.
{"film": "amorphous Ga–Zn oxide (Ga:Zn = 5:1)", "defect": "one added F", "series": "Added F atoms in amorphous Ga–Zn oxide (Ga:Zn = 5:1), from site to site", "method": "Plane-wave PAW DFT in our DFT code, at the one k-point (¼, ¼, ¼) and at the film's own fixed lattice. r²SCAN found the structures, with the middle of a smooth cutoff at 330 eV in the searches and then at 540 eV. HSE06, DD-PBE0 and HISS are single points at those structures, at 510 eV. DD-PBE0 has 1/ε∞ = 0.309 of exact exchange, by the film's calculated ε∞, and HISS is a double range-separated hybrid. An even number of electrons was relaxed without spin, and then tested for a lower magnetic state in r²SCAN, but not in the hybrids. \"HSE06, relaxed\" is no single point, but has each structure converged again in HSE06. At each charge DFT relaxed starting structures about the site. Where a first round of those gave a form of the wanted sort, with an even number of electrons, a learned potential proposed more. The lowest form of that sort was taken, which needn't be the lowest in the cell. Where hops were searched, it then settled, step by step, into any lower minimum that it reaches with its charge kept, either over less than 0.2 eV or, if that minimum is no hop away, by a way no higher than its lowest hop. The film wasn't annealed about it. Only the ion F⁻ was searched, between the film's atoms or in the place of an O that it pushes out. The first starts lay within about 3.5 Å of the chosen O, and were followed wherever they relaxed to. A hop moves the defect by over 1.5 Å, or changes which anions are bonded to each other. It keeps its charge all the way, and in r²SCAN has a barrier back of at least 0.15 eV. Ways on which the charge leaves for a band weren't aimed at, and don't count. A move of under 2.5 Å counts only if the ion both loses a metal and gains one. Changing places with an O was hardly searched. A hop may only cross the void that it's in, and leaving that can take several times as much, so the lowest doesn't show how mobile it is. A hop's barrier is r²SCAN's highest saddle over the start, with no zero-point energy or correction for images. Where it has several, those within 0.1 eV of that one were tested too, and some lower ones, as where its prefactor is large. Its rate adds the waiting time over any of them that lengthens the wait by a quarter or more in some method. An untested one may still be the slowest. A rate is along that one way, and counts no time in any minimum but the start. A hop's end may fall further. A single hop may be undone, so these aren't the activation energies of diffusion. Climbing-image nudged elastic bands (NEBs) ran towards the likeliest neighbouring minima. A saddle was sought at each hump, and any that converged was relaxed down both sides, until saddles, or NEBs with no hump, joined the two ends, or a few rounds had run. The lowest hops found are given, with each sort of end in turn. Rates are from harmonic transition-state theory with quantum modes and no thermal expansion, times Skodje and Truhlar's tunnelling factor for a parabolic barrier. A prefactor is one saddle's rate divided by exp(−barrier/kT), so it includes the zero-point energy, which the barrier leaves out. Every method's rate has r²SCAN's prefactor, in which any other mode within 15 cm⁻¹ of zero counts as 15. The modes are the whole cell's, at the lower cutoff. Structures and charges are r²SCAN's. A way that was still unjoined after a few rounds of NEBs was dropped, unless those put it under every joined hop, in which case more were run. In, Ga and Zn count as bonded to O, F or N within 2.65, 2.35 and 2.5 Å, and to Cl within 0.35 more. Two anions are bonded within 2.1 Å, or 2.3 with Cl. A metal's count of O leaves out an added O₂. Its bond to O is broken or made if it passes that length by 0.15 Å on both sides.", "film's_making": "The film is modelled by 8 cubic, periodic and stoichiometric cells of 174 atoms, with no surface and no hydrogen of their own. A learned potential cooled each from a melt, at 10 K/ps from 1,900 to 700 K, at no pressure. r²SCAN relaxed the cells to zero pressure, though a cube keeps a shear stress of about 1 GPa, and aged them: it put a vacancy (neutral, and +2) or a proton at each O, or a hydride beside each metal atom, relaxed, undid that and relaxed again, and kept any form that was over 0.04 eV lower with no O–O or metal–metal bond. A wider search can still find lower ones. A sputtered or ALD film isn't made so, and its structure may differ.", "known_errors": "At 14 sites of seven such defects in two compositions, r²SCAN's search was repeated with about twice the starts and paths. Two, of F and Cl in an O's place, found lower starts and hadn't ended. Of the others' 14 lowest barriers, eight stayed within 0.05 eV, and six fell, by 3 to 23%, so a lower hop is often missed. Converged again in cells four times as large, in r²SCAN at the lower cutoff, 13 barriers moved by 0.06 eV (root mean square; 4% of their mean), and one of them by about 20%. Another, which moves 26 atoms, didn't converge there. At the same structures, 94 r²SCAN barriers, none of them O₂'s, differed in VASP by 0.05 eV (root mean square; 4% of their mean), and the oxide ion's by 9%. Against the RPA at the same structures, 131 barriers of F, Cl, N₂ and the oxide ion differed by 8% in r²SCAN, 4% in HSE06, 5% in DD-PBE0 and 14% in HISS (root mean squares, over their mean of 1.3 eV). These defects' prefactors weren't tested, and nor was the harmonic approximation.", "lab_check": "We know of no measured barrier or rate that is surely this defect's, so these values are unchecked.", "cell": {"atoms": "Ga60 Zn12 O102", "side_Å": 12.78, "film's_density_g/cm³": 5.2}, "site": "cell 4, site 130, an O that was chosen at random, apart from its cell's others", "charges": [{"charge": "−1", "start": {"it_is": "a fluoride ion", "its_anions": [{"atom": "F", "its_metals_(and_how_many_O_each_has)": "Ga at 1.95 Å (4 O), Zn at 2.02 Å (4 O)", "Bader_charge_e": -0.8}]}, "search": "21 relaxations at neighbouring places, 23 NEBs and 15 saddles, some of which may be the same", "hops": [{"hop": "F moves to another place", "its_move_Å": 1.8, "its_metals": {"kept": "none", "lost": "GaZn", "gained": "Ga"}, "saddles_on_the_way": 2, "film's_change": {"furthest_move": "F by 1.80 Å", "move_over_0.5_Å": "1 F and 2 Zn", "bonds_broken": "2 Ga–O", "bonds_made": "2 Zn–O"}, "saddle": {"its_unstable_mode_moves_most": "F", "its_anions": [{"atom": "F", "its_metals_(and_how_many_O_each_has)": "Ga at 2.03 Å (4 O)", "Bader_charge_e": -0.82}], "atoms_within_3.5_Å_of_the_moving_F_xyz": "F 0.00 0.00 0.00; Ga 1.85 0.66 -0.53; Ga -0.99 2.20 0.04; O 0.87 2.28 -0.30; O -2.44 -0.10 -1.31; O 2.61 -0.06 0.97; Ga -1.78 -1.84 -1.10; Ga 1.71 -0.76 2.32; O 2.15 -0.29 -2.09; O -2.57 1.50 0.73; O 0.38 -2.02 2.32; O -0.37 1.16 -2.87; O -0.52 -1.67 -2.61; O -0.52 -3.10 -0.50; Ga 0.64 -0.33 -3.15; Zn -0.97 -0.35 3.20; O 0.73 0.49 3.28; O -2.95 -1.81 0.46", "imaginary_wavenumber_cm⁻¹": 114}, "end": {"it_is": "a fluoride ion", "its_anions": [{"atom": "F", "its_metals_(and_how_many_O_each_has)": "Ga at 1.92 Å (4 O)", "Bader_charge_e": -0.82}]}, "end_over_the_start_eV": {"r²SCAN": 0.48, "HSE06": 0.46, "DD-PBE0": 0.44, "HISS": 0.37, "HSE06, relaxed": 0.46}, "barrier_eV": {"r²SCAN": 0.65, "HSE06": 0.66, "DD-PBE0": 0.67, "HISS": 0.68, "HSE06, relaxed": 0.66}, "barrier's_range_across_methods": {"eV": 0.03, "percent_of_their_mean": 4}, "zero-point_change_eV": -0.01, "other_saddles_that_slow_it": [{"over_r²SCAN's_highest_eV": {"r²SCAN": -0.12, "HSE06": -0.14, "DD-PBE0": -0.15, "HISS": -0.19}, "imaginary_wavenumber_cm⁻¹": 42, "zero-point_change_eV": 0.01, "prefactor_THz": {"100 °C": 2.7, "250 °C": 3.0, "400 °C": 3.1}}], "rates": {"100 °C": {"prefactor_THz": 22.0, "log10_of_the_rate_per_second": {"r²SCAN": 4.5, "HSE06": 4.4, "DD-PBE0": 4.3, "HISS": 4.2, "HSE06, relaxed": 4.4}, "range_in_decades": 0.3}, "250 °C": {"prefactor_THz": 22.0, "log10_of_the_rate_per_second": {"r²SCAN": 6.9, "HSE06": 6.9, "DD-PBE0": 6.8, "HISS": 6.8, "HSE06, relaxed": 6.9}, "range_in_decades": 0.1}, "400 °C": {"prefactor_THz": 23.0, "log10_of_the_rate_per_second": {"r²SCAN": 8.2, "HSE06": 8.2, "DD-PBE0": 8.2, "HISS": 8.2, "HSE06, relaxed": 8.2}, "range_in_decades": 0.1}}, "notes": ["Its rates count the other saddle given too, while the barrier and the prefactor beside them are those of r²SCAN's highest alone. A height over it is from single points at both saddles, as the search left them, with spin tested only at a narrow gap. Relaxed HSE06 takes HSE06's."]}, {"hop": "F moves to another place", "its_move_Å": 3.0, "its_metals": {"kept": "Zn", "lost": "Ga", "gained": "Ga2"}, "saddles_on_the_way": 1, "film's_change": {"furthest_move": "F by 3.00 Å", "move_over_0.5_Å": "1 F, 3 O, 1 Ga and 1 Zn", "bonds_broken": "1 Ga–O and 1 Zn–O", "bonds_made": "3 Ga–O and 1 Zn–O"}, "saddle": {"its_unstable_mode_moves_most": "O", "its_anions": [{"atom": "F", "its_metals_(and_how_many_O_each_has)": "Ga at 1.92 Å (4 O), Zn at 2.07 Å (3 O)", "Bader_charge_e": -0.8}], "moving_O's_metals": "Ga at 1.81 Å (4 O), Ga at 1.91 Å (5 O), Ga at 2.31 Å (4 O)", "atoms_within_3.5_Å_of_the_moving_O_xyz": "O 0.00 0.00 0.00; Ga -0.13 0.50 -1.73; Ga 0.04 -1.85 0.44; Ga 1.82 1.40 0.23; F 2.17 0.21 -1.24; O 1.13 1.35 1.95; O -0.88 -1.43 2.09; O -1.19 -0.90 -2.37; Zn 0.91 -0.42 2.66; O 1.73 -1.83 1.44; O 1.02 -2.55 -1.00; O -1.17 2.01 -1.98; Ga -2.43 -0.42 1.85; O 1.22 2.80 -0.81; Zn 2.74 -1.75 -0.87; O -3.25 -1.24 0.18; O 0.74 0.42 -3.38", "imaginary_wavenumber_cm⁻¹": 94}, "end": {"it_is": "a fluoride ion", "its_anions": [{"atom": "F", "its_metals_(and_how_many_O_each_has)": "Ga at 1.93 Å (3 O), Ga at 2.03 Å (4 O), Zn at 2.19 Å (4 O)", "Bader_charge_e": -0.79}]}, "end_over_the_start_eV": {"r²SCAN": 1.05, "HSE06": 1.11, "DD-PBE0": 1.13, "HISS": 1.22, "HSE06, relaxed": 1.11}, "barrier_eV": {"r²SCAN": 1.57, "HSE06": 1.64, "DD-PBE0": 1.67, "HISS": 1.76, "HSE06, relaxed": 1.64}, "barrier's_range_across_methods": {"eV": 0.19, "percent_of_their_mean": 11}, "zero-point_change_eV": -0.02, "rates": {"100 °C": {"prefactor_THz": 1.7, "log10_of_the_rate_per_second": {"r²SCAN": -9.0, "HSE06": -9.9, "DD-PBE0": -10.4, "HISS": -11.5, "HSE06, relaxed": -9.9}, "range_in_decades": 2.5}, "250 °C": {"prefactor_THz": 1.5, "log10_of_the_rate_per_second": {"r²SCAN": -3.0, "HSE06": -3.6, "DD-PBE0": -3.9, "HISS": -4.8, "HSE06, relaxed": -3.6}, "range_in_decades": 1.8}, "400 °C": {"prefactor_THz": 1.4, "log10_of_the_rate_per_second": {"r²SCAN": 0.4, "HSE06": -0.1, "DD-PBE0": -0.4, "HISS": -1.0, "HSE06, relaxed": -0.1}, "range_in_decades": 1.4}}}], "barriers_of_the_other_hops_that_were_found,_in_r²SCAN_at_the_lower_cutoff_eV": [1.7]}], "note_on_the_runs": "A run of rough relaxations has up to four, with the time of all and the steps of the longest.", "run_times": ["rough r²SCAN relaxations of a search, in our DFT code, 6 runs (175 atoms): 223 to 1,090 s each on 4 vCPUs (AMD EPYC, Intel Xeon).", "rough r²SCAN bands, with their saddles and descents, in our DFT code, 23 runs (175 atoms): 389 to 7,893 s each on 4 vCPUs (AMD EPYC, AMD EPYC 9755, Intel Xeon).", "r²SCAN saddle search and single point, in our DFT code, 2 runs (175 atoms): 297 to 298 s each on 8 vCPUs (AMD EPYC 9755, Intel Xeon).", "single points in HSE06, DD-PBE0, HISS, with the search for lower states, in our DFT code, 4 runs (175 atoms): 38 to 39 s each on one H100.", "HSE06 saddle search and single point, in our DFT code, 2 runs (175 atoms): 26 to 29 s each on one H100.", "r²SCAN relaxation and single point, in our DFT code, 2 runs (175 atoms): 217 to 243 s each on 8 vCPUs (AMD EPYC 9755, Intel Xeon).", "HSE06 relaxation and single point, in our DFT code, 2 runs (175 atoms): 21 to 23 s each on one H100.", "the whole cell's rough r²SCAN force constants, by finite differences, in our DFT code, 4 runs (175 atoms): 209 to 225 s each on one H100.", "single points in r²SCAN, HSE06, DD-PBE0, HISS, with the search for lower states, in our DFT code, 2 runs (175 atoms): 40 to 41 s each on one H100."]}